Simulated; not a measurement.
{"formula": "Pb4AtBr7", "space_group": "P3m1", "property": "orbital make-up of the electronic states", "method": {"name": "r²SCAN+rVV10, with Löwdin's projections of the states", "program": "our DFT code", "known_error": "In our tests on 61 crystals, our DFT code and VASP agreed within 0.05 eV on a centre and 1 point on a share nine times in ten, but another choice of orbitals often changes a share by 10 to 60% of itself, and typically moves a centre by 0.1 eV, or by 0.3 for an early metal's d and 0.7 for a metal's p."}, "notes": ["Our DFT code projects the states on free atoms' orbitals, made orthogonal by Löwdin's method, and our own script averages over energy, so counts and shares are approximate.", "A shell's centre is the mean energy of the middle 80% of its filled states, over all its element's atoms, and its marks are the means around their 10% and 90% points. Its count includes its share of the bonds, so a formally empty shell has one too.", "Energies are from the valence-band top, and states are counted down to −17 eV. A shell may have gaps between its marks, so its centre is a mean and needn't be a level. Weight in a distant band can pull a mark far out, and the centre too.", "The shares of the highest filled and the lowest empty state are means over any states that are degenerate with them. Those within 0.3 eV can differ, since a flatter band nearby can outweigh that state.", "The rest of the states lies in shells that aren't named, such as most elements' outer s, or in no orbital, as between the atoms.", "These states are calculated without spin–orbit coupling, which would split At 6p, Br 4p and Pb 6p, and could mix or swap the make-up of the band edges.", "The remaining notes are on the crystal's structure and ground state.", "Nearly all the compounds of At from which the hull is built are copies of like elements' compounds, so a missing competing phase is likelier than usual.", "Spin–orbit coupling, left out unless a result names it, is strong in At. In our r²SCAN tests it raised four astatides' formation energies by 0.2 eV per At atom, lowered KAtF₄'s by as much, and narrowed the astatides' gaps by up to 0.9 eV.", "Without spin–orbit coupling, the gap in r²SCAN+rVV10 of a halide of Tl or Pb is typically about 10% too narrow.", "With spin–orbit coupling a gap in r²SCAN+rVV10 is usually too narrow, so it needn't be nearer the real one than the gap without."], "caution": "The crystal's structure or ground state is in some doubt; see the notes after the results.", "structure": {"cell": {"a": 4.443, "c": 25.43}, "sites": [["Pb", "1a", 0, 0, 0], ["Pb", "1a", 0, 0, 0.2441], ["Pb", "1b", "1/3", "2/3", 0.4864], ["Pb", "1b", "1/3", "2/3", 0.7569], ["At", "1c", "2/3", "1/3", 0.5674], ["Br", "1a", 0, 0, 0.4219], ["Br", "1a", 0, 0, 0.6917], ["Br", "1b", "1/3", "2/3", 0.179], ["Br", "1b", "1/3", "2/3", 0.935], ["Br", "1c", "2/3", "1/3", 0.0644], ["Br", "1c", "2/3", "1/3", 0.3082], ["Br", "1c", "2/3", "1/3", 0.821]], "relaxed_in": "r²SCAN+rVV10", "starting_structure": "a guess, made by putting other elements into another crystal's structure, with its cell estimated from like compounds, by learned potentials and a fit to DFT's volumes"}, "values": {"filled_shells": {"Pb 6s": {"electrons_per_atom": 2.0, "centre_eV": -6.79, "lower_mark_eV": -8.0, "upper_mark_eV": -0.9}, "Pb 6p": {"electrons_per_atom": 1.4, "centre_eV": null, "lower_mark_eV": null, "upper_mark_eV": -1.7}, "At 6p": {"electrons_per_atom": 5.2, "centre_eV": -1.01, "lower_mark_eV": -2.9, "upper_mark_eV": -0.2}, "Br 4p": {"electrons_per_atom": 5.4, "centre_eV": -2.06, "lower_mark_eV": -3.6, "upper_mark_eV": -0.8}}, "shares_within_0.3_eV_of_the_valence_band_top_percent": {"At 6p": 56, "Br 4p": 27, "Pb 6s": 12, "Pb 6p": 3, "the rest": 1}, "shares_within_0.3_eV_of_the_conduction_band_bottom_percent": {"Pb 6p": 83, "Br 4p": 4, "the rest": 13}, "shares_of_the_highest_filled_state_percent": {"At 6p": 56, "Br 4p": 24, "Pb 6s": 13, "Pb 6p": 5, "the rest": 1}, "shares_of_the_lowest_empty_state_percent": {"Pb 6p": 85, "Br 4p": 1, "the rest": 14}}, "ground_state": {"method": "r²SCAN+rVV10", "program": "our DFT code", "energy_above_hull_meV_per_atom": 38, "magnetic_order": "none"}, "notes_on_the_results": {"notes": ["Part of Pb 6p lies far down, among the s bands, which pull its lower mark down to −13.7 eV, and can pull its centre too, which comes out at −3.78 eV, so neither is given as a value.", "The remaining notes are on the crystal's structure and ground state.", "The crystal's relaxation moved far from the starting structure."]}, "run_times": {"this_property": ["Our DFT code, r²SCAN+rVV10 single point with density of states (12 atoms, 147 k-points, 675-point k-mesh for the density of states): 63 s on 16 vCPUs (Intel Xeon)."]}}